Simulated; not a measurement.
{"property": "nucleation of a metal on a surface: a small cluster, flat against heaped", "metal": "Zn", "atoms": 5, "substrate": "TiN(111), with a full layer of O in the places of the next N", "series": ["Zn clusters on TiN(111), with a full layer of O in the places of the next N, by the number of atoms", "Clusters of 5 atoms on TiN(111), with a full layer of O in the places of the next N, by the metal", "Clusters of 5 Zn atoms, by the substrate"], "slab": "The slab was cut from the bulk crystal, with 7 atomic layers, of which 4 are Ti. The lowest 3 are held at the bulk's places. A held layer of O covers its back. Its cell has 108 atoms. The full, ordered layer is an idealised ending.", "method": "Plane-wave PAW DFT, with a dipole correction, a 3×3 k-mesh and 0.15 eV of Gaussian smearing, from which the energies are extrapolated to none. r²SCAN+rVV10 (cutoff 570 eV) chose the structures. RPBE (510 eV) and PBEsol (510 eV) relaxed those again wherever they give a value, with no wider search. All are on r²SCAN+rVV10's lattice. In the DFT code each final energy had a search for lower electronic states with collinear spins, which doesn't try every magnetic order. There is no spin–orbit, zero-point or thermal term, and no vibrations were calculated. The free atom is in each method's lowest state, which needn't be the real atom's.", "search": "The learned potentials PET-MAD-S v1.6.0 and PET-OMat-S v1.0.0 (with D3) and a third one relaxed 470 random, grown and altered starts, and any that split or came within 4.3 Å of its periodic image was dropped. r²SCAN+rVV10 at 450 eV on a 2×2 k-mesh shifted off Γ began to relax 23 of their low structures, and went on with 8, of which 3 had the full settings. A potential also chose some of the relaxations' steps, but every structure here ends on DFT's own forces (at most 0.06 eV/Å, or 0.08 in the other relaxed methods).", "definitions": "A cluster is heaped if an atom sits on top of others, or stands over 1.2 Å above one and clearly further from the slab, so an upright one counts. Any other is called flat, and can be tilted, puckered or even three-dimensional. Either may be a saddle. One under which a bond of the slab has parted counts apart, as reacted. Reactions, alloying and defects weren't searched for. But for their difference, the energies are of the lower of flat and heaped, and a positive binding is a gain.", "known_errors": "This method missed our own marks against measurements. In r²SCAN+rVV10, dimers' binding on metals had a median error of 47% (0.09 eV; always guessing the measured median gives 34%), too strong in 6 of 14, with the right sign in 10 of 11 changes over 0.1 eV. Lone atoms' binding, nearly all on metals, had a median error of 26% (0.53 eV; always guessing the measured median gives 15%), too strong in 21 of 26, with the right sign in 48 of 62 changes over 0.1 eV. Whether the flat cluster of six is the lower gave the observed wetting in 50 of 59 pairs, and wrongly said 'wets' in 9 and 'does not wet' in 0, while guessing that metals alone are wetted gets 50. No nitride, silica or passivated face was among these. A search of twice the effort from another seed, on 25 random pairs of this sort, ended over 0.1 eV lower for 8 of 129 structures and as much higher for 1 (by at most 1.2 eV, or 11% of that one's binding against free atoms). It found 6 forms that the first hadn't, and missed 3. With a denser mesh (and a metal one layer thicker) or a wider sheet, the binding per atom of 12 clusters of four against free atoms moved by at most 0.09 eV (2%). Heaped less flat moved by at most 0.11 eV (10% of its mean size), but for one case whose new search missed the lowest heap, by 2.0 eV.", "doubts": ["Some of these results are doubtful; see the notes after them."], "energies_eV": {"heaped less flat, for the whole cluster (positive if flat is lower)": {"r²SCAN+rVV10": 0.02, "RPBE": 0.84, "PBEsol": -0.13}, "binding per atom, against lone adatoms": {"r²SCAN+rVV10": 0.8, "RPBE": 0.27, "PBEsol": 0.78}, "binding of the last atom, against a lone adatom": {"r²SCAN+rVV10": 0.66, "RPBE": 0.22, "PBEsol": 0.74}, "energy per atom over the bulk metal": {"r²SCAN+rVV10": 0.73, "RPBE": 0.46, "PBEsol": 0.74}, "binding per atom, against free atoms": {"r²SCAN+rVV10": 0.96, "RPBE": 0.28, "PBEsol": 0.84}, "binding against two clusters, of 3 and 2 atoms": {"r²SCAN+rVV10": 0.48, "RPBE": 0.65, "PBEsol": 0.48}}, "agreement_on_the_sign": {"heaped less flat, for the whole cluster (positive if flat is lower)": "the methods disagree", "binding per atom, against lone adatoms": "all 3 methods agree"}, "structures_in_r²SCAN+rVV10": {"surface_cell_ang": [[10.35, 0.0], [-5.17, 8.96]], "flat": {"shape": "a line", "raised_atoms": 0, "distances_between_neighbours_ang": [2.46, 2.46, 2.48, 2.48], "each_atom's_nearest_in_the_slab_ang": ["O 2.08", "O 2.25", "O 2.15", "O 2.25", "O 2.08"], "heights_over_the_clean_slab's_highest_atom_but_H_ang": [1.94, 2.25, 2.2, 2.26, 1.94], "largest_move_of_a_slab_atom_but_H_ang": 0.13, "bader_charge_e": 1.72, "atoms'_Hirshfeld_moments_muB": [0.0, 0.0, 0.0, 0.0, 0.0], "moment_of_the_cell_muB": 0.0, "work_function_eV": 4.55, "binding_within_the_cluster_lifted_off_and_frozen_eV": 0.2, "binding_of_that_frozen_cluster_to_the_slab_eV": 4.59, "distance_to_its_periodic_image_ang": 5.2, "atoms_from_its_middle_ang": ["Zn 4.30 2.38 -0.18", "Zn 2.10 1.28 0.13", "Zn -0.04 0.08 0.08", "Zn -2.15 -1.19 0.14", "Zn -4.21 -2.54 -0.18"], "nearest_slab_atoms_ang": ["O -5.17 -2.92 -1.99", "O 5.11 3.01 -1.99", "O -0.03 0.05 -2.06", "O 2.54 1.54 -2.05", "O -2.60 -1.44 -2.05", "O -2.63 -4.41 -2.08", "O 5.13 0.07 -2.08", "Ti -4.35 -1.41 -3.12", "Ti 3.39 3.06 -3.12"]}, "heaped": {"shape": "three-dimensional", "raised_atoms": 1, "distances_between_neighbours_ang": [2.39, 2.39, 2.42, 2.42, 2.58, 2.87, 2.87], "each_atom's_nearest_in_the_slab_ang": ["O 2.78", "O 2.02, O 2.06", "O 2.02, O 2.06", "O 1.91", "O 1.91"], "heights_over_the_clean_slab's_highest_atom_but_H_ang": [2.86, 1.48, 1.48, 1.9, 1.9], "largest_move_of_a_slab_atom_but_H_ang": 0.17, "bader_charge_e": 2.69, "atoms'_Hirshfeld_moments_muB": [0.0, 0.0, 0.0, 0.0, 0.0], "moment_of_the_cell_muB": 0.0, "work_function_eV": 3.48, "binding_within_the_cluster_lifted_off_and_frozen_eV": 0.82, "binding_of_that_frozen_cluster_to_the_slab_eV": 3.95, "distance_to_its_periodic_image_ang": 6.5, "atoms_from_its_middle_ang": ["Zn -0.33 0.00 0.94", "Zn -1.32 1.67 -0.45", "Zn -1.33 -1.67 -0.45", "Zn 1.49 -1.29 -0.02", "Zn 1.49 1.29 -0.02"], "nearest_slab_atoms_ang": ["O 2.20 1.51 -1.78", "O 2.20 -1.51 -1.78", "O -2.83 -1.50 -1.79", "O -2.83 1.50 -1.79", "O -0.40 2.91 -1.80", "O -0.40 -2.91 -1.80", "O -0.36 0.00 -1.85", "Ti -2.11 -3.05 -2.93", "Ti -2.11 3.04 -2.93", "Ti -2.08 0.00 -2.96", "Ti 0.51 1.49 -2.99", "Ti 0.51 -1.49 -2.99"]}}, "lone_adatom": {"binding_against_the_free_atom_eV": {"r²SCAN+rVV10": 0.16, "RPBE": 0.01, "PBEsol": 0.06}, "in_r²SCAN+rVV10": {"each_atom's_nearest_in_the_slab_ang": ["O 3.24"], "heights_over_the_clean_slab's_highest_atom_but_H_ang": [2.76], "largest_move_of_a_slab_atom_but_H_ang": 0.01, "bader_charge_e": 0.08, "atoms'_Hirshfeld_moments_muB": [0.0], "moment_of_the_cell_muB": 0.0, "work_function_eV": 5.63}}, "free_atom's_unpaired_electrons": {"r²SCAN+rVV10": 0.0, "RPBE": 0.0, "PBEsol": 0.0}, "bulk_metal_cohesive_energy_eV": {"r²SCAN+rVV10": 1.69, "RPBE": 0.74, "PBEsol": 1.58}, "clean_slab_in_r²SCAN+rVV10": {"work_function_eV": 5.64}, "other_runs": "Those of the lone adatom, the clean slab and the other references are in this pair's record of two atoms, and each smaller cluster's in its own.", "notes_on_the_results": {"doubts": ["With 4 and 5 Zn a learned potential gave a lower structure that came too near its periodic image, such as an endless chain, so a larger cell may hold a lower and longer shape."]}, "run_times": ["relaxations with a learned potential, and not DFT, 5 runs (113 atoms): 1 to 27 s each on one shared H100.", "search for a cluster's structures on the learned potential PET-MAD-S v1.6.0 (113 atoms): 391 s on 8 vCPUs (Intel Xeon).", "search for a cluster's structures on the learned potential PET-OMat-S v1.0.0 (113 atoms): 310 s on 8 vCPUs (Intel Xeon).", "r²SCAN+rVV10 points of a first look at a cluster, in the DFT code, 10 runs (113 atoms): 10 to 15 s each on one H100.", "r²SCAN+rVV10 points of a first look at a cluster (first steps chosen on PET-MAD-S v1.6.0, corrected to them), in the DFT code, 7 runs (113 atoms): 17 to 20 s each on one H100.", "r²SCAN+rVV10 points of a first look at a cluster (first steps chosen on PET-OMat-S v1.0.0, corrected to them), in the DFT code, 6 runs (113 atoms): 17 to 21 s each on one H100.", "r²SCAN+rVV10 points that relax a cluster (first steps chosen on PET-OMat-S v1.0.0, corrected to them), in the DFT code (113 atoms): 17 s on one H100.", "r²SCAN+rVV10 points that relax a cluster (first steps chosen on PET-MAD-S v1.6.0, corrected to them), in the DFT code, 2 runs (113 atoms): 23 to 25 s each on one H100.", "r²SCAN+rVV10 points that relax a cluster, with the search for lower states (first steps chosen on PET-OMat-S v1.0.0, corrected to them), in the DFT code (113 atoms): 47 s on one H100.", "r²SCAN+rVV10 points that relax a cluster, with the search for lower states (first steps chosen on PET-MAD-S v1.6.0, corrected to them), in the DFT code (113 atoms): 46 s on one H100.", "r²SCAN+rVV10 points that relax a cluster, with the search for lower states, in the DFT code (113 atoms): 44 s on one H100.", "RPBE points that relax a cluster, with the search for lower states (first steps chosen on PET-OMat-S v1.0.0, corrected to them), in the DFT code (113 atoms): 36 s on one H100.", "PBEsol points that relax a cluster, with the search for lower states (first steps chosen on PET-OMat-S v1.0.0, corrected to them), in the DFT code (113 atoms): 33 s on one H100.", "r²SCAN+rVV10 single points of a cluster lifted off its slab, with the search for lower states, in the DFT code, 2 runs (5 atoms): 11 to 16 s each on one H100.", "RPBE points that relax a cluster, with the search for lower states (first steps chosen on PET-MAD-S v1.6.0, corrected to them), in the DFT code (113 atoms): 38 s on one H100.", "PBEsol points that relax a cluster, with the search for lower states (first steps chosen on PET-MAD-S v1.6.0, corrected to them), in the DFT code (113 atoms): 30 s on one H100."]}